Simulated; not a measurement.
{"material": "I-42d CuAlTe₂(110) on I-42d CdSnP₂(110)", "family": "junctions of semiconductors and insulators", "design": {"substrate": "CdSnP2", "film": "CuAlTe2", "fit": 1}, "method": "One abrupt interface between two stoichiometric slabs in vacuum, at 0 K, with the film strained to the substrate. Indices are on the axes of each space group's standard setting. Each crystal was relaxed beforehand in r²SCAN+rVV10 in VASP. The learned potential PET-MAD ranked its faces and endings, and with D3 chose the arrangement, and but for magnetic metals and some other magnets set the film's thinning and inner displacements and each slab's far face, which DFT holds as they are. r²SCAN+rVV10 in our DFT code (PAW, 480 eV, dipole correction) relaxed up to 6 Å on each side of the interface, and the same atoms of each slab alone, for up to three pairs of endings. The values are those of the pair with the highest work of separation less the cost of its two cuts, which is the potential's less what the bare slabs gain in DFT. Band edges are those of the unstrained bulk crystals in HSE06, plus any spin–orbit shift from r²SCAN in VASP, lined up by the atoms' potentials in each slab's middle, and followed to the interface along any field there.", "check_against_measurements": {"summary": "The valence offsets were compared with published measurements on 103 pairs, whatever face was measured, and the conduction offsets on 40, many of them derived from measured gaps. They were 0.91 and 0.93 eV off (root mean square). Half of the valence offsets were within 0.38 eV, but 19 missed by over 1 eV, and the worst by 3.9 eV. Sorted afterwards, those with a face that is said to be made neutral by a partly filled plane, or with a warning of a field, did no better than predicting no change, and those with a gap of over 6 eV were about 1.2 eV off. The work and the dipole are unchecked. About a fifth of the library was added after this comparison: most of its magnets, ordered alloys and semimetals, every crystal of over 24 atoms, and those with Pr, Nd or a noble gas.", "properties": {"valence offset": {"bar": "missed, with a mean error in a change of 0.92 eV, against a bar of 0.35 and 1.76 for predicting no change", "least_change_taken_as_resolved": "0.95 eV"}, "conduction offset": {"bar": "missed, with a mean error in a change of 0.70 eV, against a bar of 0.35 and 1.42 for predicting no change", "least_change_taken_as_resolved": "0.95 eV"}}}, "known_limit": "Our DFT code often warns that a k-mesh, which is shifted off Γ, lacks the crystal's symmetry. For 107 bulk crystals with that warning, the HSE06 gaps were within 0.1 eV of VASP's. Its effect on the slabs is untested.", "warnings": ["Nothing tests how far the two crystals would react in time, or whether this interface could be grown. Other faces, endings or oxygen contents can give very different values."], "substrate": {"formula": "CdSnP2", "space_group": "I-42d", "lattice_lengths_A": [5.911, 5.911, 11.564], "face": "(110)", "cells_in_the_ending": 1, "outer_planes_before_relaxing": "CdSnP₂, CdSnP₂ at 2.1 Å", "on_the_relaxed_bare_face": "each element's outermost atom lies at a depth of 0.0 Å for P, 0.8 Å for Cd and 0.8 Å for Sn", "hse06_gap_eV": 1.2, "r2scan_rvv10_gap_without_spin_orbit_coupling_eV": 0.82, "spin_orbit_coupling_included": true, "bare_ionisation_energy_eV": 5.6, "bare_electron_affinity_eV": 4.4}, "film": {"formula": "CuAlTe2", "space_group": "I-42d", "lattice_lengths_A": [6.017, 6.017, 11.96], "face": "(110)", "cells_in_the_ending": 1, "outer_planes_before_relaxing": "CuAlTe₂, CuAlTe₂ at 2.2 Å", "on_the_relaxed_bare_face": "each element's outermost atom lies at a depth of 0.0 Å for Te, 1.1 Å for Cu and 1.2 Å for Al", "note": "The lattice lengths are the unstrained crystal's, and the bare levels the strained film's.", "hse06_gap_eV": 2.11, "r2scan_rvv10_gap_without_spin_orbit_coupling_eV": 1.69, "spin_orbit_coupling_included": true, "bare_ionisation_energy_eV": 5.27, "bare_electron_affinity_eV": 3.16}, "fit": "1 cell of CuAlTe₂(110) on 1 of CdSnP₂(110), with [1-11] along [1-11], in 48.3 Å² and 80 atoms; the film is strained by −1.8% and −3.3% in the plane and +2.4% along its normal", "values": {"valence_offset_eV": 0.26, "conduction_offset_eV": 1.17, "work_of_separation_J_per_m2": 1.4, "shortest_distance_across_A": 2.22, "interface_dipole_eV": -0.06, "alignment": "staggered (type II), with the lower conduction edge in CdSnP₂ and the higher valence edge in CuAlTe₂"}, "standard_errors": {}, "definitions": {"valence_offset_eV": "The film's valence edge less the substrate's.", "conduction_offset_eV": "The film's conduction edge less the substrate's.", "work_of_separation_J_per_m2": "The energy to part the interface into two relaxed slabs, with the film still strained.", "shortest_distance_across_A": "The shortest distance between an atom of the substrate and one of the film.", "interface_dipole_eV": "How far joining raises the film's levels against the substrate's, from where a common vacuum level puts them."}, "search": ["the learned potential PET-MAD, with D3's dispersion, relaxed 32 placings, and has a work of separation of 1.41 J/m² for this one", "CdSnP₂ ends, before relaxing and in one cell of its face, in CdSnP₂, CdSnP₂ at 2.1 Å", "CuAlTe₂ ends, before relaxing and in one cell of its face, in CuAlTe₂, CuAlTe₂ at 2.2 Å"], "other_endings": [], "bonding": "shortest distance across 2.22 Å (Cu–P, the film's atom first); contacts within 1.17 times their covalent radii and 0.7 Å of both atoms' shortest: Cu–P 2.1 per nm² at 2.22 Å, Al–P 2.1 per nm² at 2.32 Å, Te–Sn 2.1 per nm² at 2.82 Å, Te–Cd 2.1 per nm² at 2.88 Å", "structure": {"cell_A": [[7.135, 0.0, 0.0], [-2.236, 6.775, 0.0], [0.0, 0.0, 56.0]], "symbols": "P Cd Sn P P Cd Sn P P Cd Sn P P Cd Sn P P Cd Sn P P Cd Sn P P Cd Sn P P Cd Sn P P Cd Sn P P Cd Sn P P Cd Sn P Te Cu Al Te Te Cu Al Te Te Cu Al Te Te Cu Al Te Te Cu Al Te Te Cu Al Te Te Cu Al Te Te Cu Al Te Te Cu Al Te", "substrate_atoms": 44, "positions_from_the_learned_potential_A": [[2.39, 6.08, 7.39], [2.16, 3.69, 8.17], [6.72, 0.17, 8.19], [-0.14, 2.6, 7.66], [-1.05, 5.94, 9.81], [1.39, 6.76, 9.7], [5.98, 3.43, 9.82], [3.62, 2.55, 9.9], [0.04, 2.58, 11.9], [7.12, 0.01, 11.96], [2.43, 3.39, 11.95], [2.46, 5.91, 11.93], [3.6, 2.51, 13.99], [-1.12, 3.39, 14.02], [3.57, -0.0, 14.02], [-1.05, 5.95, 14.05], [2.52, 5.95, 16.08], [2.45, 3.39, 16.11], [0.0, 0.0, 16.11], [0.03, 2.51, 16.14], [-1.08, 5.9, 18.17], [1.33, 6.78, 18.2], [-1.12, 3.39, 18.2], [3.64, 2.57, 18.23], [0.07, 2.57, 20.26], [0.0, 0.0, 20.29], [2.45, 3.39, 20.29], [2.48, 5.9, 20.32], [3.6, 2.51, 22.35], [-1.12, 3.39, 22.38], [3.57, -0.0, 22.38], [-1.05, 5.95, 22.41], [2.52, 5.96, 24.45], [2.43, 3.39, 24.44], [7.13, 0.0, 24.45], [0.02, 2.52, 24.52], [-1.07, 5.9, 26.5], [3.56, 0.0, 26.57], [6.01, 3.38, 26.58], [3.63, 2.56, 26.56], [0.0, 2.59, 28.71], [7.02, 0.06, 28.47], [2.37, 3.41, 28.54], [2.43, 5.9, 28.71], [3.46, 2.51, 48.23], [5.64, 3.61, 47.48], [2.97, 0.1, 47.42], [-1.2, 5.82, 48.61], [0.07, 2.39, 45.95], [-1.83, 6.58, 46.25], [2.49, 3.37, 45.99], [2.66, 5.96, 45.93], [-1.01, 5.86, 43.87], [1.41, 6.68, 43.82], [-1.07, 3.26, 43.79], [3.6, 2.45, 43.78], [2.51, 5.82, 41.67], [2.52, 3.28, 41.63], [-2.17, 6.68, 41.63], [0.11, 2.5, 41.6], [3.68, 2.5, 39.49], [-1.04, 3.28, 39.45], [1.39, 6.68, 39.46], [-1.06, 5.82, 39.42], [0.06, 2.43, 37.31], [-2.16, 6.67, 37.27], [2.51, 3.29, 37.28], [2.56, 5.89, 37.24], [-1.0, 5.88, 35.15], [1.42, 6.66, 35.09], [-1.05, 3.29, 35.1], [3.63, 2.43, 35.08], [2.52, 5.81, 32.95], [2.53, 3.26, 32.93], [-2.18, 6.69, 32.97], [0.09, 2.51, 32.88], [3.73, 2.46, 30.84], [-0.97, 3.23, 30.6], [1.45, 6.63, 30.68], [-1.02, 5.8, 30.82]], "relaxed_positions_A": [[2.39, 6.08, 7.39], [2.16, 3.69, 8.17], [6.72, 0.17, 8.19], [-0.14, 2.6, 7.66], [-1.05, 5.94, 9.81], [1.39, 6.76, 9.7], [5.98, 3.43, 9.82], [3.62, 2.55, 9.9], [0.04, 2.58, 11.9], [7.12, 0.01, 11.96], [2.43, 3.39, 11.95], [2.46, 5.91, 11.93], [3.6, 2.51, 13.99], [-1.12, 3.39, 14.02], [3.57, 0.0, 14.02], [-1.05, 5.95, 14.05], [2.52, 5.95, 16.08], [2.45, 3.39, 16.11], [0.0, 0.0, 16.11], [0.03, 2.51, 16.14], [-1.08, 5.9, 18.17], [1.33, 6.78, 18.2], [-1.12, 3.39, 18.2], [3.64, 2.57, 18.23], [0.07, 2.57, 20.26], [0.0, 0.0, 20.29], [2.45, 3.39, 20.29], [2.48, 5.9, 20.32], [3.6, 2.51, 22.35], [-1.12, 3.39, 22.38], [3.57, 0.0, 22.38], [-1.05, 5.95, 22.41], [2.51, 5.95, 24.44], [2.43, 3.39, 24.45], [7.13, 0.0, 24.46], [0.02, 2.52, 24.52], [-1.07, 5.89, 26.5], [3.56, 0.0, 26.57], [6.0, 3.38, 26.6], [3.62, 2.56, 26.56], [-0.0, 2.58, 28.71], [7.02, 0.05, 28.48], [2.37, 3.41, 28.56], [2.43, 5.9, 28.71], [3.46, 2.52, 48.23], [5.64, 3.62, 47.49], [2.97, 0.11, 47.43], [-1.2, 5.83, 48.61], [0.07, 2.39, 45.96], [-1.83, 6.59, 46.25], [2.49, 3.38, 46.0], [2.66, 5.97, 45.94], [-1.01, 5.87, 43.87], [1.41, 6.69, 43.82], [-1.07, 3.26, 43.8], [3.6, 2.46, 43.79], [2.51, 5.83, 41.67], [2.52, 3.29, 41.64], [-2.17, 6.68, 41.64], [0.11, 2.5, 41.61], [3.68, 2.5, 39.49], [-1.04, 3.29, 39.46], [1.39, 6.68, 39.46], [-1.06, 5.83, 39.43], [0.06, 2.44, 37.32], [-2.16, 6.68, 37.28], [2.51, 3.3, 37.28], [2.56, 5.89, 37.25], [-1.0, 5.89, 35.17], [1.42, 6.67, 35.1], [-1.05, 3.29, 35.09], [3.63, 2.43, 35.08], [2.52, 5.82, 32.96], [2.53, 3.27, 32.94], [-2.17, 6.69, 32.98], [0.1, 2.51, 32.86], [3.73, 2.47, 30.84], [-0.97, 3.24, 30.59], [1.46, 6.63, 30.68], [-1.02, 5.81, 30.82]], "largest_force_eV_per_A": 0.013}, "run_times": ["structure search with the learned potential PET-MAD and D3 (80 atoms): 131 s on 16 vCPUs (AMD EPYC).", "r²SCAN+rVV10 potentials and edges of a bulk crystal in our DFT code, 2 runs (8 atoms): 8 to 12 s each on 16 vCPUs (AMD EPYC).", "HSE06 band edges of a bulk crystal in our DFT code, 2 runs (8 atoms): 9 to 17 s each on 16 vCPUs (AMD EPYC).", "r²SCAN+rVV10 relaxation of a slab in our DFT code, 3 runs (36 to 80 atoms): 63 to 210 s each on 16 vCPUs (AMD EPYC, Intel Xeon).", "r²SCAN+rVV10 single point of a slab in our DFT code, 3 runs (36 to 80 atoms): 26 to 130 s each on 16 vCPUs (AMD EPYC, Intel Xeon)."]}